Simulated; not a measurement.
{"material": "P-6m2 TaN(10-10) on P6₃mc InN(11-20)", "family": "metals on semiconductors and insulators", "design": {"substrate": "InN", "film": "TaN P-6m2", "fit": 1}, "method": "One abrupt interface between two stoichiometric slabs in vacuum, at 0 K, with the film strained to the substrate. Each crystal was relaxed beforehand in r²SCAN+rVV10 in VASP. The learned potential PET-MAD ranked its faces and endings, and with D3 chose the arrangement, and but for a ferromagnet set the film's thinning and inner displacements and each slab's far face, which DFT holds as they are. r²SCAN+rVV10 in our DFT code (PAW, 480 eV, dipole correction) relaxed up to 6 Å on each side of the interface, and the same atoms of each slab alone, for up to three pairs of endings. The values are those of the pair with the highest work of separation less what its two cuts cost in the potential. Band edges are those of the unstrained bulk crystals in HSE06, plus any spin–orbit shift from r²SCAN in VASP, lined up by the atoms' potentials in each slab's middle, and followed to the interface along any field there.", "check_against_measurements": {"summary": "The barriers were compared with published measurements on 249 pairs, whatever face was measured and with a pair's two barriers related by its measured gap, and were 0.45 eV off for electrons and 0.53 for holes (root mean square), with the largest misses on wide gaps. Their differences between two substrates under one metal beat predicting none, though for electrons only narrowly without the gaps of over 5 eV, but those between two metals on one substrate didn't: they were 0.44 eV off against 0.38, though 70% of those measured at 0.2 eV or more had the right sign. The works were compared with those of 62 pairs, mostly from liquid drops on ceramics or glass and then raised by 28% (the median by which the solid metals' calculated surface energies exceed their liquids' measured surface tensions), and were 0.76 J/m² too high on average, most of all on nitrides, SiC and diamond, and their differences were worse than predicting none (1.04 against 0.54 J/m²). The dipole is unchecked. Where two metals' barriers were calculated to differ by 0.65 eV or more, the measured difference was typically a third of that, so a ranking of metals is the calculation's, and may not hold in real contacts. The 25 electron barriers that were calculated at 0.6 eV or less, with 1.5 eV or more for holes, were 0.5 eV too low on average. About a fifth of the library was added after this comparison: most of its magnets, ordered alloys and semimetals, every crystal of over 24 atoms, and those with Pr, Nd or a noble gas. Eleven electron barriers with those metals, seven of them Cr's, were then 0.77 eV off, or 0.43 without Cr on BN, which was 2.2 eV too low. Three more were stopped unfinished.", "properties": {"electron barrier": {"bar": "missed, with an error in a change of substrate of 0.63 eV, against a bar of 0.40 and 1.31 for predicting no change", "least_change_taken_as_resolved": "0.65 eV"}, "hole barrier": {"bar": "missed, with an error in a change of substrate of 0.80 eV, against a bar of 0.40 and 1.71 for predicting no change", "least_change_taken_as_resolved": "0.8 eV"}}, "failed": {"a barrier's change between two metals on one substrate": "an error of 0.44 eV, against a bar of 0.40 and 0.38 for predicting no change", "work of separation": "an error in a change of 1.04 J/m², against a bar of 0.45 and 0.54 for predicting no change"}}, "known_limit": "Against measurements of liquid metals on crystals with a gap, this method's works of separation did worse than predicting no change. They are those of ideal, clean faces, and can be many times the measured ones, above all on diamond, SiC and nitrides.", "warnings": ["Nothing tests whether the two crystals would react, or whether this interface could be grown. Other faces, endings or oxygen contents can give very different values."], "caution": "Some of these results are doubtful; see the notes after them.", "substrate": {"formula": "InN", "space_group": "P6_3mc", "lattice_lengths_A": [3.54, 3.54, 5.723], "face": "(11-20)", "cells_in_the_ending": 1, "outer_planes_before_relaxing": "In₂N₂, In₂N₂ at 1.8 Å", "hse06_gap_eV": 0.68, "spin_orbit_coupling_included": true, "bare_ionisation_energy_eV": 5.95, "bare_electron_affinity_eV": 5.27}, "film": {"formula": "TaN", "space_group": "P-6m2", "lattice_lengths_A": [2.931, 2.931, 2.881], "face": "(10-10)", "cells_in_the_ending": 1, "outer_planes_before_relaxing": "N, Ta at 0.8 Å, N at 2.5 Å", "bare_work_function_eV": 5.32}, "fit": "4 cells of TaN(10-10) on 1 of InN(11-20), with [0001] along [0001], in 35.1 Å² and 92 atoms; the film is strained by +4.6% and −0.7% in the plane and −0.9% along its normal", "values": {"electron_barrier_eV": -0.89, "hole_barrier_eV": 1.57, "work_of_separation_J_per_m2": 1.08, "shortest_distance_across_A": 1.9, "interface_dipole_eV": 0.93}, "standard_errors": {"electron_barrier_eV": 0.89, "hole_barrier_eV": 0.89}, "definitions": {"electron_barrier_eV": "The substrate's conduction edge less the Fermi level.", "hole_barrier_eV": "The Fermi level less the substrate's valence edge.", "work_of_separation_J_per_m2": "The energy to part the interface into two relaxed slabs, with the film still strained.", "shortest_distance_across_A": "The shortest distance between an atom of the substrate and one of the film.", "interface_dipole_eV": "How far joining raises the film's levels against the substrate's, from where a common vacuum level puts them.", "standard_errors": "Rough allowances for tied endings, a field in a slab or charge in r²SCAN's bands. They aren't statistical, and leave out the method's own error."}, "search": ["the learned potential PET-MAD, with D3's dispersion, relaxed 32 placings, and has a work of separation of 1.76 J/m² for this one", "InN ends, before relaxing and in one cell of its face, in In₂N₂, In₂N₂ at 1.8 Å", "TaN ends, before relaxing and in one cell of its face, in N, Ta at 0.8 Å, N at 2.5 Å"], "other_endings": [], "bonding": "shortest distance across 1.90 Å (Ta–N, the film's atom first); contacts within 1.17 times their covalent radii and 0.7 Å of both atoms' shortest: Ta–N 5.7 per nm² at 1.90 Å, Ta–In 5.7 per nm² at 2.97–2.98 Å", "structure": {"cell_A": [[5.723, 0.0, 0.0], [0.0, 6.132, 0.0], [0.0, 0.0, 48.0]], "symbols": "In In N N In In N N In In N N In In N N In In N N In In N N In In N N In In N N In In N N In In N N In In N N In In N N In In N N Ta N Ta N Ta N Ta N Ta N Ta N Ta N Ta N Ta N Ta N Ta N Ta N Ta N Ta N Ta N Ta N Ta N Ta N Ta N Ta N", "substrate_atoms": 52, "positions_from_the_learned_potential_A": [[5.6, 3.88, 7.1], [2.74, 2.25, 7.1], [3.57, 4.13, 6.85], [0.71, 2.0, 6.85], [0.01, 0.99, 8.6], [2.87, 5.14, 8.61], [3.57, 1.03, 8.65], [0.71, 5.1, 8.65], [0.0, 4.08, 10.44], [2.87, 2.05, 10.44], [3.56, 4.1, 10.4], [0.7, 2.03, 10.4], [0.01, 1.02, 12.18], [2.87, 5.11, 12.18], [3.57, 1.02, 12.18], [0.7, 5.11, 12.18], [0.01, 4.09, 13.95], [2.87, 2.04, 13.95], [3.57, 4.09, 13.95], [0.7, 2.04, 13.95], [0.01, 1.02, 15.72], [2.87, 5.11, 15.72], [3.57, 1.02, 15.72], [0.7, 5.11, 15.72], [0.01, 4.09, 17.49], [2.87, 2.04, 17.49], [3.57, 4.09, 17.49], [0.7, 2.04, 17.49], [0.01, 1.02, 19.26], [2.87, 5.11, 19.26], [3.57, 1.02, 19.26], [0.7, 5.11, 19.26], [0.01, 4.09, 21.03], [2.87, 2.04, 21.03], [3.57, 4.09, 21.03], [0.7, 2.04, 21.03], [0.01, 1.02, 22.8], [2.87, 5.11, 22.8], [3.57, 1.02, 22.8], [0.7, 5.11, 22.8], [0.01, 4.08, 24.54], [2.87, 2.06, 24.54], [3.57, 4.09, 24.6], [0.71, 2.04, 24.6], [0.0, 0.99, 26.31], [2.87, 5.14, 26.31], [3.57, 1.04, 26.32], [0.7, 5.09, 26.32], [0.21, 4.25, 28.22], [3.07, 1.88, 28.22], [3.46, 4.27, 28.2], [0.61, 1.86, 28.2], [3.43, 4.6, 41.15], [4.86, 0.0, 40.37], [3.43, 6.13, 38.68], [4.85, 1.53, 37.84], [3.43, 4.6, 36.17], [4.86, 6.13, 35.34], [3.43, 6.12, 33.63], [4.79, 1.52, 32.89], [3.39, 1.53, 31.09], [4.8, 0.0, 30.39], [3.43, 1.53, 41.15], [4.86, 3.07, 40.37], [3.43, 3.07, 38.68], [4.85, 4.6, 37.84], [3.43, 1.53, 36.17], [4.86, 3.06, 35.34], [3.43, 3.06, 33.63], [4.93, 4.6, 32.89], [3.37, 4.57, 30.07], [4.8, 3.06, 30.53], [0.57, 4.6, 41.15], [2.0, 0.0, 40.37], [0.57, 6.13, 38.68], [1.99, 1.53, 37.84], [0.56, 4.6, 36.17], [2.0, 6.13, 35.34], [0.57, 6.13, 33.63], [2.07, 1.52, 32.9], [0.51, 1.55, 30.07], [1.94, 6.13, 30.39], [0.57, 1.53, 41.15], [2.0, 3.07, 40.37], [0.57, 3.07, 38.68], [1.99, 4.6, 37.84], [0.56, 1.53, 36.17], [2.0, 3.06, 35.34], [0.57, 3.06, 33.63], [1.93, 4.6, 32.89], [0.52, 4.59, 31.09], [1.94, 3.07, 30.53]], "relaxed_positions_A": [[5.6, 3.88, 7.1], [2.74, 2.25, 7.1], [3.57, 4.13, 6.85], [0.71, 2.0, 6.85], [0.01, 0.99, 8.6], [2.87, 5.14, 8.61], [3.57, 1.03, 8.65], [0.71, 5.1, 8.65], [0.0, 4.08, 10.44], [2.87, 2.05, 10.44], [3.56, 4.1, 10.4], [0.7, 2.03, 10.4], [0.01, 1.02, 12.18], [2.87, 5.11, 12.18], [3.57, 1.02, 12.18], [0.7, 5.11, 12.18], [0.01, 4.09, 13.95], [2.87, 2.04, 13.95], [3.57, 4.09, 13.95], [0.7, 2.04, 13.95], [0.01, 1.02, 15.72], [2.87, 5.11, 15.72], [3.57, 1.02, 15.72], [0.7, 5.11, 15.72], [0.01, 4.09, 17.49], [2.87, 2.04, 17.49], [3.57, 4.09, 17.49], [0.7, 2.04, 17.49], [0.01, 1.02, 19.26], [2.87, 5.11, 19.26], [3.57, 1.02, 19.26], [0.7, 5.11, 19.26], [0.01, 4.09, 21.03], [2.87, 2.04, 21.03], [3.57, 4.09, 21.03], [0.7, 2.04, 21.03], [0.01, 1.02, 22.8], [2.87, 5.11, 22.8], [3.57, 1.02, 22.8], [0.7, 5.11, 22.8], [0.01, 4.08, 24.56], [2.87, 2.05, 24.56], [3.57, 4.09, 24.59], [0.71, 2.04, 24.59], [0.01, 1.01, 26.33], [2.88, 5.13, 26.33], [3.58, 1.03, 26.31], [0.72, 5.11, 26.3], [0.22, 4.3, 28.23], [3.06, 1.87, 28.22], [3.45, 4.21, 28.23], [0.61, 1.91, 28.23], [3.43, 4.59, 41.23], [4.86, -0.01, 40.45], [3.43, 6.12, 38.76], [4.85, 1.52, 37.92], [3.42, 4.59, 36.25], [4.86, 6.12, 35.42], [3.42, 6.11, 33.74], [4.76, 1.53, 32.98], [3.36, 1.39, 31.15], [4.76, -0.01, 30.51], [3.43, 1.52, 41.23], [4.86, 3.06, 40.45], [3.43, 3.06, 38.76], [4.85, 4.59, 37.92], [3.42, 1.52, 36.25], [4.86, 3.06, 35.42], [3.43, 3.05, 33.74], [4.94, 4.58, 32.98], [3.34, 4.5, 30.1], [4.77, 3.04, 30.6], [0.56, 4.59, 41.23], [1.99, -0.01, 40.45], [0.57, 6.12, 38.76], [1.99, 1.52, 37.92], [0.56, 4.59, 36.25], [1.99, 6.12, 35.42], [0.56, 6.13, 33.74], [2.08, 1.53, 32.98], [0.48, 1.61, 30.1], [1.92, 6.12, 30.52], [0.56, 1.52, 41.23], [1.99, 3.06, 40.45], [0.57, 3.06, 38.76], [1.99, 4.59, 37.92], [0.56, 1.52, 36.25], [1.99, 3.06, 35.42], [0.56, 3.06, 33.74], [1.9, 4.59, 32.98], [0.5, 4.67, 31.16], [1.9, 3.07, 30.6]], "largest_force_eV_per_A": 0.077}, "notes_on_the_results": {"warnings": ["r²SCAN all but closes InN's gap, so its edges are less sure.", "The Fermi level has reached r²SCAN's own conduction band, whose carriers hold it back, so the barriers are less sure. The edges are read just behind the relaxed atoms.", "A negative barrier's size isn't reliable, since the edges were corrected after the charge had settled, and the k-mesh misses the band's extremum. It means that there is little or no barrier, and that the other is about the gap."]}, "run_times": ["structure search with the learned potential PET-MAD and D3 (92 atoms): 150 s on 16 vCPUs (AMD EPYC).", "r²SCAN+rVV10 potentials and edges of a bulk crystal in our DFT code (4 atoms): 4 s on 16 vCPUs (AMD EPYC).", "HSE06 band edges of a bulk crystal in our DFT code (4 atoms): 6 s on 16 vCPUs (AMD EPYC).", "r²SCAN+rVV10 relaxation of a slab in our DFT code, 3 runs (40 to 92 atoms): 32 to 697 s each on 16 vCPUs (AMD EPYC).", "r²SCAN+rVV10 single point of a slab in our DFT code, 3 runs (40 to 92 atoms): 17 to 133 s each on 16 vCPUs (AMD EPYC)."]}